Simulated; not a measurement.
{"formula": "Sr5In9", "space_group": "R-3m", "property": "Bader charges", "method": {"name": "r²SCAN, with Bader's analysis of the density", "program": "our DFT code", "known_error": "In our tests on over 100 crystals, our DFT code's and VASP's mean charges of an element differed by 0.01 e in the median, and by about 0.3 e at most, in perchlorates, where our DFT code's match a calculation with all the electrons."}, "notes": ["Sites are numbered by element in the order of the structure's list, and are given only where an element's atoms differ by 0.05 e or more.", "A Bader charge is not an oxidation state: in a salt it's usually smaller, and in an alloy it also counts how the atoms share the space.", "Our own script averages the atoms' charges, and gives any maximum of the density on a bond between two like atoms of a non-metal or metalloid to those atoms.", "Electrons between the atoms, as in an electride, count as an atom's unless the density has a maximum there."], "structure": {"cell": {"a": 6.259, "c": 37.468}, "sites": [["Sr", "3a", 0, 0, 0], ["Sr", "6c", 0, 0, 0.183], ["Sr", "6c", 0, 0, 0.2823], ["In", "3b", 0, 0, 0.5], ["In", "6c", 0, 0, 0.3701], ["In", "18h", 0.1609, 0.8391, 0.0998]], "relaxed_in": "r²SCAN", "starting_structure": "a guess, made by putting other elements into another crystal's structure, and relaxing or resizing it with learned potentials"}, "values": {"mean_charges_e": {"Sr": 1.3, "In": -0.72}, "charges_of_unlike_sites_e": {"Sr1": 1.35, "Sr2": 1.27, "Sr3": 1.29, "In1": -0.57, "In2": -1.08, "In3": -0.63}, "mean_basin_volumes_Å3": {"Sr": 22.6, "In": 34.5}}, "ground_state": {"method": "r²SCAN", "program": "our DFT code", "energy_above_hull_meV_per_atom": 80, "magnetic_order": "none"}, "run_times": {"this_property": ["Our DFT code, r²SCAN single point with Bader charges (14 atoms, 256 k-points): 12 s on 16 vCPUs (AMD EPYC)."]}}